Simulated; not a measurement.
{"formula": "Sr3MnN4", "space_group": "P1", "property": "band gap", "method": {"name": "HSE06, without phonons or spin–orbit coupling", "program": "dft", "known_error": "In our tests on 44 magnetic insulators of 3d metals, HSE06 missed the measured gap, mostly an edge of absorption, by 0.7 eV on average, and was usually too wide."}, "notes": ["The least direct gap is taken within one spin.", "HSE06 can hold up moments and open a false gap in a compound that is really a metal, as many with one d electron or a mixed valence are.", "Coordinates of k are in the reciprocal axes of the conventional cell.", "The remaining notes are on the crystal's structure and ground state.", "r²SCAN can give a metal moments that are too large, or that the real one lacks, and can choose the wrong order."], "caution": "The crystal's structure or ground state is in some doubt; see the notes after the results.", "values": {"band_gap_eV": 0.85, "gap_type": "indirect, but nearly direct", "valence_top_at": "zone-boundary point k = (0.5, 0.5, 0.5)", "conduction_bottom_at": "zone-boundary point k = (0.5, 0, 0.5)", "least_direct_gap_eV": 0.86, "least_direct_gap_at": "zone-boundary point k = (0.5, 0, 0.5)"}, "structure": {"cell": {"a": 6.417, "b": 9.005, "c": 9.313, "alpha": 83.87, "beta": 80.85, "gamma": 88.02}, "sites": [["Sr", "1a", 0, 0, 0], ["Sr", "1a", 0.0079, 0.5265, 0.4703], ["Sr", "1a", 0.0705, 0.8985, 0.4165], ["Sr", "1a", 0.2266, 0.4798, 0.8479], ["Sr", "1a", 0.2604, 0.2518, 0.2458], ["Sr", "1a", 0.3564, 0.9056, 0.7235], ["Sr", "1a", 0.4639, 0.7052, 0.127], ["Sr", "1a", 0.5267, 0.2759, 0.5949], ["Sr", "1a", 0.6126, 0.9796, 0.3387], ["Sr", "1a", 0.7411, 0.3376, 0.8705], ["Sr", "1a", 0.7667, 0.3693, 0.2361], ["Sr", "1a", 0.8331, 0.7416, 0.7709], ["Mn", "1a", 0.0573, 0.1656, 0.5848], ["Mn", "1a", 0.4894, 0.0596, 0.0227], ["Mn", "1a", 0.5033, 0.6283, 0.5507], ["Mn", "1a", 0.9827, 0.6533, 0.0897], ["N", "1a", 0.0757, 0.3229, 0.6677], ["N", "1a", 0.1247, 0.5165, 0.1843], ["N", "1a", 0.1483, 0.7423, 0.9463], ["N", "1a", 0.2353, 0.6908, 0.5924], ["N", "1a", 0.3126, 0.1074, 0.4931], ["N", "1a", 0.3179, 0.9773, 0.1759], ["N", "1a", 0.361, 0.192, 0.9203], ["N", "1a", 0.5287, 0.5154, 0.4095], ["N", "1a", 0.58, 0.5184, 0.7035], ["N", "1a", 0.6027, 0.9222, 0.9285], ["N", "1a", 0.6729, 0.1575, 0.1023], ["N", "1a", 0.6773, 0.7751, 0.5307], ["N", "1a", 0.8033, 0.5568, 0.0105], ["N", "1a", 0.8655, 0.7803, 0.1954], ["N", "1a", 0.9076, 0.2005, 0.4338], ["N", "1a", 0.9765, 0.016, 0.6976]], "relaxed_in": "r²SCAN", "starting_structure": "a guess, made by putting other elements into a known structure and scaling its cell"}, "ground_state": {"method": "r²SCAN", "program": "dft", "energy_above_hull_meV_per_atom": 84, "band_gap_eV": 0.0, "magnetic_order": "ferromagnetic", "kind_of_order_is_decided_in_this_method": false}, "notes_on_the_results": {"notes": ["Both edges belong to the majority spin.", "The structure was relaxed as a metal's, since r²SCAN leaves it no gap.", "The remaining notes are on the crystal's structure and ground state.", "The crystal's relaxation began in space group Pmn2_1 with 16 atoms in the primitive cell, and didn't keep that symmetry.", "The magnetic order is undecided, since an order that lay near or below parallel spins in rougher runs has no final run on this structure.", "Without a U, r²SCAN may turn an insulating nitride with moments into a metal: in our tests HSE06 opened a gap of over 0.3 eV in 12 of 40 such metals."]}, "run_times": {"this_property": ["HSE06 single point with band energies, 2 runs (32 atoms, 30 k-points, spin-polarised): 4.2 min (bands at 7 k-points) and 4.5 min (bands at 11 k-points) on 32 vCPUs (AMD EPYC).", "PBEsol+U single point, 6 runs (32 atoms, 6 k-points, spin-polarised): 31 to 42 s each on 4 vCPUs (AMD EPYC), summing to 3.4 min.", "PBEsol+U search for the lowest filling of the orbitals (32 atoms, 6 k-points, spin-polarised, light settings): 5.4 min on 4 vCPUs (AMD EPYC).", "HSE06 single point with band energies (32 atoms, 30 k-points, bands at 11 k-points, spin-polarised): 61 min on 32 vCPUs (AMD EPYC).", "Together these used 38 vCPU-hours."]}}